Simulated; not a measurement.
{"formula": "Zr6Zn6N", "space_group": "Fd-3m", "property": "Bader charges", "method": {"name": "r²SCAN, with Bader's analysis of the density", "program": "our DFT code", "known_error": "In our tests on over 100 crystals, our DFT code's and VASP's mean charges of an element differed by 0.01 e in the median, and by about 0.3 e at most, in perchlorates, where our DFT code's match a calculation with all the electrons."}, "notes": ["Sites are numbered by element in the order of the structure's list, and are given only where an element's atoms differ by 0.05 e or more.", "A Bader charge is not an oxidation state: in a salt it's usually smaller, and in an alloy it also counts how the atoms share the space.", "Our own script averages the atoms' charges, and gives any maximum of the density on a bond between two like atoms of a non-metal or metalloid to those atoms.", "Electrons between the atoms, as in an electride, count as an atom's unless the density has a maximum there."], "caution": "The crystal's structure or ground state is in some doubt; see the notes after the results.", "values": {"mean_charges_e": {"Zr": 0.99, "Zn": -0.68, "N": -1.9}, "charges_of_unlike_sites_e": {"Zn1": -0.6, "Zn2": -0.72}, "mean_basin_volumes_Å3": {"Zr": 17.4, "Zn": 16.8, "N": 12.3}}, "structure": {"origin_choice": 2, "cell": {"a": 12.027}, "sites": [["Zr", "48f", 0.4345, 0.125, 0.125], ["Zn", "16c", 0, 0, 0], ["Zn", "32e", 0.2054, 0.2054, 0.2054], ["N", "8b", 0.375, 0.375, 0.375]], "relaxed_in": "r²SCAN", "starting_structure": "a guess, made by putting other elements into another crystal's structure, and relaxing or resizing it with learned potentials"}, "ground_state": {"method": "r²SCAN", "program": "our DFT code", "energy_above_hull_meV_per_atom": 5, "magnetic_order": "ferromagnetic", "kind_of_order_is_decided_in_this_method": false}, "notes_on_the_results": {"notes": ["The remaining notes are on the crystal's structure and ground state.", "The magnetic order is undecided, since the lowest states are too close to rank with confidence. DFT often gives a metal weak moments that the real one lacks, so this one's may not be real."]}, "run_times": {"this_property": ["Our DFT code, r²SCAN single point with Bader charges (26 atoms, 6×6×6 k-mesh, spin-polarised): 44 s on 16 vCPUs (AMD EPYC)."]}}